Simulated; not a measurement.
{"material": "C2/c Bi₂Se₃O₁₀(11-1) on P-3m1 GeSb₄Te₇(0001)", "family": "junctions of semiconductors and insulators", "design": {"substrate": "GeSb4Te7", "film": "Bi2Se3O10", "fit": 1}, "method": "Our DFT code. r²SCAN+rVV10 with PAW at 480 eV and a dipole correction, on two stoichiometric slabs that meet at one interface, in vacuum. A metal's slab is about 12 Å thick, and another's about 18 to 22 Å, or less in the densest crystals. The learned potential PET-MAD, with D3, thins the strained film, relaxes each slab's far face, and searches the placings of a few stored endings. It moves a magnetic metal, and some other magnets, only as a whole, and those thin as a usual metal does. For up to three pairs of endings, DFT then relaxes up to 6 Å on each side of the interface, with the rest of the film rigid, and the same atoms of each slab alone. The values are those of the pair with the highest work of separation less the cost of its two cuts, which is the potential's less what the bare slabs gain in DFT. Band edges are the unstrained bulk crystals' in HSE06, plus spin–orbit shifts from r²SCAN in VASP where an element is as heavy as Cu (in a magnet, only with Se, Br, Te or I). They are lined up by the atoms' potentials in each slab's middle, and followed to the interface along any field there. Where a metal's carriers enter r²SCAN's own bands, they are read just behind the relaxed atoms. The crystals were relaxed once beforehand in VASP's r²SCAN+rVV10, and PET-MAD ranked their faces.", "check_against_measurements": {"summary": "The valence offsets were compared with published measurements on 103 pairs, whatever face was measured, and the conduction offsets on 40, many of them derived from measured gaps. They were 0.91 and 0.93 eV off (root mean square). Half of the valence offsets were within 0.38 eV, but 19 missed by over 1 eV, and the worst by 3.9 eV. Sorted afterwards, those with a face that is said to be made neutral by a partly filled plane, or with a warning of a field, did no better than predicting no change, and those with a gap of over 6 eV were about 1.2 eV off. The work and the dipole are unchecked. About a fifth of the library was added after this comparison: most of its magnets, ordered alloys and semimetals, every crystal of over 24 atoms, and those with Pr, Nd or a noble gas.", "properties": {"valence offset": {"bar": "missed, with a mean error in a change of 0.92 eV, against a bar of 0.35 and 1.76 for predicting no change", "least_change_taken_as_resolved": "0.95 eV"}, "conduction offset": {"bar": "missed, with a mean error in a change of 0.70 eV, against a bar of 0.35 and 1.42 for predicting no change", "least_change_taken_as_resolved": "0.95 eV"}}}, "known_limit": "Our DFT code often warns that a k-mesh, which is shifted off Γ, lacks the crystal's symmetry. For 107 bulk crystals with that warning, the HSE06 gaps were within 0.1 eV of VASP's. Its effect on the slabs is untested.", "no_result": "The band edges of bulk GeSb₄Te₇ couldn't be calculated, so no DFT was run on the interface. The electrons did not reach self-consistency.", "run_times": ["structure search with the learned potential PET-MAD and D3 (360 atoms): 2,100 s on 16 vCPUs (Intel Xeon).", "r²SCAN+rVV10 potentials and edges of a bulk crystal in our DFT code, 2 runs (12 to 30 atoms): 12 to 17 s each on 16 vCPUs (AMD EPYC).", "HSE06 band edges of a bulk crystal in our DFT code (12 atoms): 36 s on 16 vCPUs (AMD EPYC).", "HSE06 band edges of a bulk crystal in our DFT code (30 atoms): 10 s on 60 vCPUs (AMD EPYC)."]}